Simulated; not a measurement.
{"formula": "CsPHS3", "space_group": "Cm", "property": "effective masses", "method": {"name": "r²SCAN+rVV10 without spin–orbit coupling or phonons, as the bare bands' conductivity masses, averaged over each edge's carriers at 300 K", "program": "The DFT code and BoltzTraP2 26.3.1", "known_error": "In our tests against HSE06 with spin–orbit coupling, r²SCAN's mean masses were 8% off for the electrons of 12 semiconductors and 13% off for the holes of nine, which were mostly too light."}, "notes": ["A carrier's mass is the harmonic mean over directions.", "The distance to the next band is the least at one k-point, among the states within 0.1 eV of the edge.", "The remaining notes are on the crystal's structure and ground state.", "The gap in r²SCAN+rVV10 is typically 20 to 30% too narrow, by our tests."], "structure": {"cell": {"a": 12.598, "b": 7.231, "c": 6.646, "beta": 99.43}, "sites": [["Cs", "2a", 0, 0, 0], ["Cs", "2a", 0.3778, 0, 0.4172], ["P", "2a", 0.6624, 0, 0.0434], ["P", "2a", 0.7043, 0, 0.3866], ["H", "4b", 0.1973, 0.2726, 0.7529], ["S", "2a", 0.5068, 0, 0.9403], ["S", "2a", 0.8647, 0, 0.4527], ["S", "4b", 0.1317, 0.2641, 0.4533], ["S", "4b", 0.2433, 0.2645, 0.9633]], "relaxed_in": "r²SCAN+rVV10", "starting_structure": "a guess, made by putting other elements into another crystal's structure, and relaxing or resizing it with learned potentials"}, "values": {"electron_mass_mₑ": 0.59, "electron_masses_by_direction_mₑ": {"along b": 0.41, "at 7° from a": 0.45, "at 7° from the normal to the ab plane": 2.4}, "electron_density_of_states_mass_mₑ": 0.73, "effective_density_of_conduction_states_at_300_K_per_cm3": 1.6e+19, "conduction_bottom_at": "Γ", "distance_to_the_next_conduction_band_eV": 0.77, "hole_mass_mₑ": 1.4, "hole_masses_by_direction_mₑ": {"along b": 0.87, "along a": 0.98, "normal to the ab plane": 45}, "hole_density_of_states_mass_mₑ": 2.3, "effective_density_of_valence_states_at_300_K_per_cm3": 9e+19, "valence_top_at": "Γ", "distance_to_the_next_valence_band_eV": 0.43}, "ground_state": {"method": "r²SCAN+rVV10", "program": "dft", "energy_above_hull_meV_per_atom": 0, "magnetic_order": "none"}, "run_times": {"this_property": ["r²SCAN+rVV10 single point with band energies, 5 runs (12 atoms, 32 k-points): from 6 s (bands at 67 k-points) to 33 s (bands at 320 k-points) on 16 vCPUs, summing to 75 s.", "BoltzTraP2, band interpolation and Boltzmann transport (12 atoms, 2 bands, 442 irreducible k-points): 5 s on 4 vCPUs (Intel Xeon).", "Together these used 20 vCPU-minutes."]}}